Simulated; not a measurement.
{"property": "how strain changes a point defect's energies", "host": "monoclinic HfO2", "formula": "HfO2", "defect": "P on a site of Hf", "symbol": "P_Hf", "method": "Plane-wave PAW DFT, in a supercell of 144 sites with one k-point away from Γ, Gaussian smearing of 0.01 eV and no symmetry, at 0 K and without vibrations, dispersion or spin–orbit coupling. Each charge starts from its own lowest site, structure and spin, which a search of many sites, rebonded shapes and random moves had found in r²SCAN and HSE06, without strain. HSE06 relaxed the atoms to 0.005 eV/Å without strain, and to 0.01 at each strain of the series. DD-r²SCAN and r²SCAN each moved the atoms again, without strain. Each method has its own lattice and elastic constants, and its cutoff's middle is 510 eV in HSE06, 570 eV in DD-r²SCAN and 570 eV in r²SCAN. DD-r²SCAN is a dielectric-dependent global hybrid on r²SCAN, whose 22.0% of exact exchange is the inverse of r²SCAN's optical permittivity. Each relaxed cell was searched for lower electronic states. A strained one starts from the unstrained structure and magnetic order, so another form may come lower under strain. Dipoles come from the stress less the perfect supercell's, averaged over the defect's own symmetry. Charged formation energies have Kumagai and Oba's correction, with r²SCAN's static permittivity and its slope in the strain. Their dipoles take the band edge's own slope, in place of the program's estimated offset.", "known_error": "Against measurements, and as a share of their mean size, HSE06 missed the volumes of 12 dopants in Si, Ge, GaAs and diamond by 20% on average, the pressure shifts of 16 levels in Si, Ge, GaAs and InP by 19%, and the traceless dipoles of 6 defects in Si and diamond by 26%, with every clear sign right. Most of those levels' shifts are largely the band's own. No other host was checked, and so no oxide or nitride.", "definitions": "Strain and stress are positive in tension. The conventional cell's a lies along x and its b in the plane of x and y, and tensors are listed as xx, yy, zz, yz, xz and xy. The elastic dipole is minus the formation energy's slope in the strain, with the atoms' chemical potentials fixed. The relaxation volume is that energy's slope in the pressure, where 1 Å³ is 6.24 meV/GPa. It's the crystal's change of volume at a fixed number of sites. An atom's listed neighbours are only its nearest, and may leave out bonds that are over about a tenth longer. A charged defect's values depend on where its electrons go, and have the Fermi level tied to the valence band's top unless they name the conduction band. Where a strain splits either edge, dipoles and slopes take its mean, while the series takes the highest valence state and the lowest conduction one. Under biaxial strain the crystal is a film on the named plane with a free face, and under uniaxial stress a bar along the named direction with free sides, both by linear elasticity. The values hold only for the printed form and its copies under the host's symmetry. Any form on an unlike site or along an unlike bond wasn't strained, though it can lie close in energy and have slopes of the other sign.", "notes": [], "host_crystal": {"space_group": "P2_1/c", "a_b_c_Å": {"HSE06": [5.127, 5.174, 5.302], "DD-r²SCAN": [5.102, 5.164, 5.274], "r²SCAN": [5.113, 5.182, 5.295]}, "β_in_HSE06_degrees": 99.6, "volume_per_atom_Å3": {"HSE06": 11.56, "DD-r²SCAN": 11.42, "r²SCAN": 11.53}, "bulk_modulus_GPa": {"HSE06": 209, "DD-r²SCAN": 202, "r²SCAN": 195}, "elastic_constants_in_HSE06_GPa": {"C11": 358, "C12": 180, "C13": 107, "C15": 45, "C22": 421, "C23": 174, "C25": -9, "C33": 305, "C35": 2, "C44": 97, "C46": -11, "C55": 101, "C66": 141}, "band_gap_eV": {"HSE06": 5.72, "DD-r²SCAN": 6.59, "r²SCAN": 4.59}, "gap_under_pressure_meV_per_GPa": {"HSE06": 0.4, "DD-r²SCAN": 7.8, "r²SCAN": 5.4}, "dipole_to_add_per_unit_charge_for_the_conduction_band_in_HSE06_eV": [0.9, 1.7, -2.1, 0.0, -2.7, 0.0]}, "states": [{"charge": 1, "net_spin_μB": 0, "structure_in_HSE06": {"point_group_within_0.1_Å": "1", "in_words": "One P has 4 O at 1.52 to 1.58 Å, and lies 0.68 Å from a site of Hf, which in the perfect crystal has 7 neighbours at a mean 2.15 Å. The host's other largest moves are O by 0.93 Å, O by 0.47 Å, O by 0.37 Å and O by 0.31 Å.", "nearest_atoms_Å": ["P 0.00 0.00 0.00", "O -1.02 -0.81 -0.80", "O 1.23 -0.93 0.21", "O 0.46 1.29 -0.73", "O -0.07 0.49 1.50", "O -1.98 -1.68 1.39", "O -1.97 1.31 -1.84"]}, "Bader_charges_and_volumes_in_HSE06": "P +3.85 e and 2.9 Å³; the perfect host's Hf +2.77 e and 9.8 Å³; the perfect host's O -1.39 e and 12.5 Å³", "elastic_dipole_eV": {"HSE06": [3.6, -1.3, 6.7, -5.9, -2.0, -11.1], "DD-r²SCAN": [2.8, -1.9, 5.7, -6.5, -2.2, -11.4], "r²SCAN": [3.0, -1.5, 5.7, -6.2, -2.2, -11.0]}, "relaxation_volume_Å3": {"HSE06": 3.7, "DD-r²SCAN": 3.7, "r²SCAN": 3.8}, "relaxation_volume_with_the_Fermi_level_at_the_conduction_band_Å3": {"HSE06": 3.8, "DD-r²SCAN": 4.9, "r²SCAN": 4.7}, "slopes_of_the_formation_energy": {"meV_per_%_of_biaxial_strain": {"(0 0 1)": {"HSE06": 31, "DD-r²SCAN": 39, "r²SCAN": 33}}, "meV_per_%_of_strain_under_uniaxial_stress": {"[1 0 0]": {"HSE06": -42, "DD-r²SCAN": -43, "r²SCAN": -42}}}}, {"charge": -1, "net_spin_μB": 0, "structure_in_HSE06": {"point_group_within_0.1_Å": "1", "in_words": "One P has 3 O at 1.64 to 1.68 Å, and lies 0.60 Å from a site of Hf, which in the perfect crystal has 7 neighbours at a mean 2.15 Å.", "nearest_atoms_Å": ["P 0.00 0.00 0.00", "O -0.68 1.24 0.82", "O -1.28 -1.05 -0.10", "O -0.28 0.57 -1.55"]}, "Bader_charges_and_volumes_in_HSE06": "P +2.34 e and 9.7 Å³", "elastic_dipole_eV": {"HSE06": [12.1, 0.8, 5.4, 0.2, 0.5, 0.2], "DD-r²SCAN": [13.5, 0.8, 8.0, 0.2, 0.2, 0.1], "r²SCAN": [12.7, 0.7, 7.1, 0.3, 0.4, 0.2]}, "relaxation_volume_Å3": {"HSE06": 5.7, "DD-r²SCAN": 7.9, "r²SCAN": 7.3}, "relaxation_volume_with_the_Fermi_level_at_the_conduction_band_Å3": {"HSE06": 5.7, "DD-r²SCAN": 6.6, "r²SCAN": 6.5}, "slopes_of_the_formation_energy": {"meV_per_%_of_biaxial_strain": {"(0 0 1)": {"HSE06": -78, "DD-r²SCAN": -66, "r²SCAN": -65}}, "meV_per_%_of_strain_under_uniaxial_stress": {"[1 0 0]": {"HSE06": -109, "DD-r²SCAN": -126, "r²SCAN": -116}}}}], "levels": [{"transition": "(+1/-1)", "above_the_valence_band_eV": {"HSE06": 3.19, "DD-r²SCAN": 3.69, "r²SCAN": 2.39}, "growth_of_its_distance_from_the_valence_band_meV_per_GPa": {"HSE06": 6, "DD-r²SCAN": 13, "r²SCAN": 11}, "growth_of_its_distance_from_the_conduction_band_meV_per_GPa": {"HSE06": -6, "DD-r²SCAN": -5, "r²SCAN": -6}}], "agreement_of_the_methods": "Each of the defect's volumes and slopes has 3 methods. Of the 10 that aren't close to zero, they agree on every sign, and their range is a median 15% of the largest size. They agree on the order of the charges' volumes.", "series_in_HSE06": {"hydrostatic_pressure": {"volume_change_%": [-1.5, 0.0, 1.5], "pressure_GPa": [3.05, 0.0, -3.16], "band_gap_eV": [5.732, 5.718, 5.723], "charge_+1": {"change_in_formation_energy_meV": [64, 0, -92], "the_same_at_the_conduction_band_meV": [78, 0, -87], "mean_distance_from_P_to_its_4_nearest_O_Å": [1.553, 1.553, 1.554]}, "charge_-1": {"change_in_formation_energy_meV": [125, 0, -102], "mean_distance_from_P_to_its_3_nearest_O_Å": [1.655, 1.655, 1.656]}, "(+1/-1)_above_the_valence_band_eV": [3.218, 3.187, 3.182]}, "biaxial_strain_on_(0 0 1)": {"strain_%": [-2.0, -1.0, 0.0, 1.0, 2.0], "stress_GPa": [-8.91, -4.41, 0.0, 4.24, 8.28], "volume_change_per_unit_strain": 1.08, "band_gap_eV": [5.882, 5.782, 5.718, 5.67, 5.63], "rise_of_the_valence_top_beyond_its_mean_slope_meV": [-37, -8, 0, -7, -28], "charge_+1": {"change_in_formation_energy_meV": [-217, -68, 0, -13, -104], "the_same_at_the_conduction_band_meV": [-53, -4, 0, -61, -192], "mean_distance_from_P_to_its_4_nearest_O_Å": [1.552, 1.553, 1.553, 1.553, 1.554]}, "charge_-1": {"change_in_formation_energy_meV": [123, 68, 0, -86, -192], "mean_distance_from_P_to_its_3_nearest_O_Å": [1.653, 1.654, 1.655, 1.656, 1.656]}, "(+1/-1)_above_the_valence_band_eV": [3.357, 3.255, 3.187, 3.15, 3.143]}, "uniaxial_stress_along_[1 0 0]": {"strain_%": [-1.0, 0.0, 1.0], "stress_GPa": [-2.48, 0.0, 2.59], "volume_change_per_unit_strain": 0.49, "band_gap_eV": [5.737, 5.718, 5.7], "charge_+1": {"change_in_formation_energy_meV": [37, 0, -53], "the_same_at_the_conduction_band_meV": [56, 0, -71], "mean_distance_from_P_to_its_4_nearest_O_Å": [1.554, 1.553, 1.552]}, "charge_-1": {"change_in_formation_energy_meV": [108, 0, -109], "mean_distance_from_P_to_its_3_nearest_O_Å": [1.657, 1.655, 1.654]}, "(+1/-1)_above_the_valence_band_eV": [3.222, 3.187, 3.159]}}, "run_times": ["HSE06 relaxation and search for lower states of the perfect supercell, in the DFT code (144 atoms): 42 s on one H200.", "HSE06 relaxation and search for lower states, in the DFT code, 2 runs (144 atoms): 40 to 43 s each on one H100.", "HSE06 relaxations and searches for lower states under strain of the perfect supercell, in the DFT code, 2 runs (144 atoms): 76 to 92 s each on one H200.", "HSE06 relaxations and searches for lower states under strain of the perfect supercell, in the DFT code (144 atoms): 138 s on one H100.", "HSE06 relaxations and searches for lower states under strain, in the DFT code (144 atoms): 263 s on one H200.", "HSE06 relaxations and searches for lower states under strain, in the DFT code (144 atoms): 277 s on one H100.", "DD-r²SCAN relaxation and search for lower states of the perfect supercell, in the DFT code (144 atoms): 56 s on one H200.", "DD-r²SCAN relaxation and search for lower states, in the DFT code (144 atoms): 58 s on one H200.", "DD-r²SCAN relaxation and search for lower states, in the DFT code (144 atoms): 59 s on one H100.", "r²SCAN relaxation and search for lower states of the perfect supercell, in the DFT code (144 atoms): 178 s on 16 vCPUs (AMD EPYC).", "r²SCAN relaxation and search for lower states, in the DFT code, 2 runs (144 atoms): 212 to 234 s each on 16 vCPUs (AMD EPYC)."]}